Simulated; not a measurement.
{"formula": "Mg5Al9", "space_group": "R-3m", "property": "plasma frequency and Fermi velocity", "method": {"name": "r²SCAN", "program": "The DFT code and BoltzTraP2 26.3.1", "known_error": "In our tests on 28 metals, its plasma frequencies missed the measured ones by 13% in the median and were mostly too high, most of all in the magnets Fe and FeSn, at 1.7 and 2.6 times the measured."}, "notes": ["BoltzTraP2 interpolated the bands from 1572 irreducible k-points. The sums over the Fermi surface are at 300 K, without spin–orbit coupling. The plasma frequency is Drude's, unscreened. All electrons are taken to have one mean free path λ, which isn't calculated. Correlations that make electrons heavier are left out."], "values": {"plasma_frequency_eV": 5.85, "rms_fermi_velocity_1e5_m_per_s": 7.83, "resistivity_times_mean_free_path_1e-16_ohm_m2": 11.9, "lowest_plasma_frequency_eV": 5.55, "highest_plasma_frequency_eV": 5.99, "resistivity_times_mean_free_path_along_best_axis_1e-16_ohm_m2": 11.5, "resistivity_times_mean_free_path_along_worst_axis_1e-16_ohm_m2": 13.0}, "structure": {"cell": {"a": 5.349, "c": 32.26}, "sites": [["Mg", "3a", 0, 0, 0], ["Mg", "6c", 0, 0, 0.1827], ["Mg", "6c", 0, 0, 0.2779], ["Al", "3b", 0, 0, 0.5], ["Al", "6c", 0, 0, 0.3627], ["Al", "18h", 0.1636, 0.8364, 0.0979]], "relaxed_in": "r²SCAN", "starting_structure": "a guess, made by putting other elements into another crystal's structure, and relaxing or resizing it with learned potentials"}, "ground_state": {"method": "r²SCAN", "program": "dft", "energy_above_hull_meV_per_atom": 56, "magnetic_order": "none"}, "notes_on_the_results": {"notes": ["The plasma frequency is 5.99 eV in the ab plane and 5.55 along c, with a root mean square of 5.85. On their own k-mesh, these sums have 0.41 states per eV and atom at the Fermi level.", "The resistivity times λ is 11.5 × 10⁻¹⁶ Ω m² in the ab plane and 13.0 along c, with a harmonic mean of 11.9."]}, "run_times": {"this_property": ["r²SCAN single point with band energies, 9 runs (14 atoms, 242 k-points): from 7 s (bands at 42 k-points) to 32 s (bands at 1,572 k-points) on 16 vCPUs (AMD EPYC), summing to 2.5 min.", "BoltzTraP2, band interpolation and Boltzmann transport, 5 runs (14 atoms): from 6 s (8 bands, 42 irreducible k-points) to 27 s (9 bands, 1,572 irreducible k-points) on 4 vCPUs, summing to 67 s.", "Together these used 45 vCPU-minutes."]}}